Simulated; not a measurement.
{"series": "Wet etching by HF with acetic acid, with 3 further water molecules: Si–NHSiH₃, with OH or F on the centre", "what_changes": "the number of F groups on the centre", "about": "These values are gathered from the members' own records, and the series may have further members that aren't given here. A pair of members is compared in the methods that have both. The methods disagree on it if two put it in opposite orders, each by more than any stated margin, and it's otherwise too close to tell if one is within that margin. Signs are counted likewise. A percentage is null where the mean size is within the margin. Agreement between methods doesn't show that they're right.", "quantities": [{"quantity": "the free-energy barrier at 25 °C, in kJ/mol, as the largest rise from the separate reactants, their complex or an intermediate", "methods_and_checks": ["Each cluster is a free molecule, whose name gives the bond that breaks after a dash, or as atoms 1 and 2 of its SMILES, and one step's rate isn't a film's etch rate. The functionals' values are def2-TZVPD single points by PySCF 2.15.1, in SMD water unless another continuum is named, on B3LYP-D4's structures, which a learned potential proposed, and with B3LYP-D4's vibrations. Any CCSD(T) is Psi4 1.11's DLPNO, with MP2's correction to the basis limit and ωB97M-V's solvation. The separate reactants are the cluster alone, and the etchant with its waters, each at 1 mol/L but for water, which is pure. Every method's barrier is along the path whose top is the lowest found by ωB97M-V, though it may start from a minimum beside that path, and every method's highest free energy is on that same path, which needn't be the lowest by the other methods. These calculations missed their check against measurements. ωB97M-V's barriers are 13 kJ/mol (17%) off on average for molecules in water, and order 49 of 53 clearly different pairs rightly, but its differences are about as far off as the measured ones are large. Against films' etch rates it's 27 kJ/mol (30%) off for Si, Ge and their compounds, and 44 (54%) too low for metals' oxides. It orders only 24 of 35 clear pairs of films rightly, and wrongly makes nitride faster than silica in dilute HF, and Ge slower than Si in H₂O₂.", "The etchant's parts start together, and the cost of bringing them together from a dilute bath is left out."], "members": [{"member": "Si(OH)₃–NHSiH₃", "note": "Associative. Its zero leaves out the coming together of C₂H₄O₂ and HF from a dilute bath, whose free energy is +5 kJ/mol by ωB97M-V at 1 mol/L, from three waters round each.", "ωB97M-V": 36.2, "PBE0-D3(BJ)": 36.8, "r²SCAN-D4": 30.0, "LC-ωPBE-D3(BJ)": 36.3, "ωB97M-V in C-PCM": 37.7}, {"member": "SiF₃–NHSiH₃", "note": "Associative. Its zero leaves out the coming together of C₂H₄O₂ and HF from a dilute bath, whose free energy is +5 kJ/mol by ωB97M-V at 1 mol/L, from three waters round each.", "ωB97M-V": 42.8, "PBE0-D3(BJ)": 39.5, "r²SCAN-D4": 36.9, "LC-ωPBE-D3(BJ)": 45.0, "ωB97M-V in C-PCM": 47.1}], "agreement": {"margin": 4.0, "all methods": {"on_each_member's_sign": {"agree": 2, "disagree": 0}, "on_each_pair's_order": {"agree": 0, "disagree": 0, "too_close_to_tell": 1}}, "PBE0-D3(BJ) against ωB97M-V": {"on_each_member's_sign": {"agree": 2, "disagree": 0}, "on_each_pair's_order": {"agree": 0, "disagree": 0, "too_close_to_tell": 1}, "mean_difference": -1.35, "mean_absolute_difference_as_percent_of_the_mean_size": 4.9, "mean_absolute_difference_in_changes_between_members_as_percent_of_their_mean_size": 59.1}, "r²SCAN-D4 against ωB97M-V": {"on_each_member's_sign": {"agree": 2, "disagree": 0}, "on_each_pair's_order": {"agree": 1, "disagree": 0}, "mean_difference": -6.05, "mean_absolute_difference_as_percent_of_the_mean_size": 15.3, "mean_absolute_difference_in_changes_between_members_as_percent_of_their_mean_size": 4.5}, "LC-ωPBE-D3(BJ) against ωB97M-V": {"on_each_member's_sign": {"agree": 2, "disagree": 0}, "on_each_pair's_order": {"agree": 1, "disagree": 0}, "mean_difference": 1.15, "mean_absolute_difference_as_percent_of_the_mean_size": 2.9, "mean_absolute_difference_in_changes_between_members_as_percent_of_their_mean_size": 31.8}, "ωB97M-V in C-PCM against ωB97M-V": {"on_each_member's_sign": {"agree": 2, "disagree": 0}, "on_each_pair's_order": {"agree": 1, "disagree": 0}, "mean_difference": 2.9, "mean_absolute_difference_as_percent_of_the_mean_size": 7.3, "mean_absolute_difference_in_changes_between_members_as_percent_of_their_mean_size": 42.4}}}, {"quantity": "the path's highest free energy above the separate reactants at 25 °C, in kJ/mol", "methods_and_checks": ["Each cluster is a free molecule, whose name gives the bond that breaks after a dash, or as atoms 1 and 2 of its SMILES, and one step's rate isn't a film's etch rate. The functionals' values are def2-TZVPD single points by PySCF 2.15.1, in SMD water unless another continuum is named, on B3LYP-D4's structures, which a learned potential proposed, and with B3LYP-D4's vibrations. Any CCSD(T) is Psi4 1.11's DLPNO, with MP2's correction to the basis limit and ωB97M-V's solvation. The separate reactants are the cluster alone, and the etchant with its waters, each at 1 mol/L but for water, which is pure. Every method's barrier is along the path whose top is the lowest found by ωB97M-V, though it may start from a minimum beside that path, and every method's highest free energy is on that same path, which needn't be the lowest by the other methods. These calculations missed their check against measurements. ωB97M-V's barriers are 13 kJ/mol (17%) off on average for molecules in water, and order 49 of 53 clearly different pairs rightly, but its differences are about as far off as the measured ones are large. Against films' etch rates it's 27 kJ/mol (30%) off for Si, Ge and their compounds, and 44 (54%) too low for metals' oxides. It orders only 24 of 35 clear pairs of films rightly, and wrongly makes nitride faster than silica in dilute HF, and Ge slower than Si in H₂O₂.", "The etchant's parts start together, and the cost of bringing them together from a dilute bath is left out."], "members": [{"member": "Si(OH)₃–NHSiH₃", "ωB97M-V": 36.2, "PBE0-D3(BJ)": 36.8, "r²SCAN-D4": 30.0, "LC-ωPBE-D3(BJ)": 36.3, "ωB97M-V in C-PCM": 37.7}, {"member": "SiF₃–NHSiH₃", "ωB97M-V": 30.8, "PBE0-D3(BJ)": 34.3, "r²SCAN-D4": 25.4, "LC-ωPBE-D3(BJ)": 33.0, "ωB97M-V in C-PCM": 47.1}], "agreement": {"margin": 4.0, "all methods": {"on_each_member's_sign": {"agree": 2, "disagree": 0}, "on_each_pair's_order": {"agree": 0, "disagree": 1}}, "PBE0-D3(BJ) against ωB97M-V": {"on_each_member's_sign": {"agree": 2, "disagree": 0}, "on_each_pair's_order": {"agree": 0, "disagree": 0, "too_close_to_tell": 1}, "mean_difference": 2.05, "mean_absolute_difference_as_percent_of_the_mean_size": 6.1, "mean_absolute_difference_in_changes_between_members_as_percent_of_their_mean_size": 53.7}, "r²SCAN-D4 against ωB97M-V": {"on_each_member's_sign": {"agree": 2, "disagree": 0}, "on_each_pair's_order": {"agree": 1, "disagree": 0}, "mean_difference": -5.8, "mean_absolute_difference_as_percent_of_the_mean_size": 17.3, "mean_absolute_difference_in_changes_between_members_as_percent_of_their_mean_size": 14.8}, "LC-ωPBE-D3(BJ) against ωB97M-V": {"on_each_member's_sign": {"agree": 2, "disagree": 0}, "on_each_pair's_order": {"agree": 0, "disagree": 0, "too_close_to_tell": 1}, "mean_difference": 1.15, "mean_absolute_difference_as_percent_of_the_mean_size": 3.4, "mean_absolute_difference_in_changes_between_members_as_percent_of_their_mean_size": 38.9}, "ωB97M-V in C-PCM against ωB97M-V": {"on_each_member's_sign": {"agree": 2, "disagree": 0}, "on_each_pair's_order": {"agree": 0, "disagree": 1}, "mean_difference": 8.9, "mean_absolute_difference_as_percent_of_the_mean_size": 26.6, "mean_absolute_difference_in_changes_between_members_as_percent_of_their_mean_size": 274.1}}}]}